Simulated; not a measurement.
{"formula": "Zr2Rh3Ga9", "space_group": "Cmcm", "property": "orbital make-up of the electronic states", "method": {"name": "r²SCAN, with Löwdin's projections of the states", "program": "our DFT code", "known_error": "In our tests on 61 crystals, our DFT code and VASP agreed within 0.05 eV on a centre and 1 point on a share nine times in ten, but another choice of orbitals often changes a share by 10 to 60% of itself, and typically moves a centre by 0.1 eV, or by 0.3 for an early metal's d and 0.7 for a metal's p."}, "notes": ["Our DFT code projects the states on free atoms' orbitals, made orthogonal by Löwdin's method, and our own script averages over energy, so counts and shares are approximate.", "A shell's centre is the mean energy of the middle 80% of its filled states, over all its element's atoms, and its marks are the means around their 10% and 90% points. Its count includes its share of the bonds, so a formally empty shell has one too.", "Energies are from the Fermi level, and states are counted down to −12 eV, or −17 for Zr 4d, Ga 4s and Ga 4p. A shell may have gaps between its marks, so its centre is a mean and needn't be a level. Weight in a distant band can pull a mark far out, and the centre too.", "Densities of states are of both spins, and are converged to about 5%, except beside narrow peaks and in dips. Those at the Fermi level are averaged over about 0.1 eV, so beside a steep edge they take in its tail.", "The rest of the states lies in shells that aren't named, such as most elements' outer s, or in no orbital, as between the atoms. Most metals' empty p shells aren't projected on, so their neighbours' counts and shares take in part of that weight."], "caution": "The crystal's structure or ground state is in some doubt; see the notes after the results.", "values": {"filled_shells": {"Zr 4d": {"electrons_per_atom": 3.1, "centre_eV": -2.78, "lower_mark_eV": -6.9, "upper_mark_eV": -0.8}, "Rh 4d": {"electrons_per_atom": 8.4, "centre_eV": -3.53, "lower_mark_eV": -5.7, "upper_mark_eV": -1.9}, "Ga 4s": {"electrons_per_atom": 1.0, "centre_eV": -7.53, "lower_mark_eV": -10.8, "upper_mark_eV": -3.3}, "Ga 4p": {"electrons_per_atom": 2.1, "centre_eV": -4.49, "lower_mark_eV": -9.3, "upper_mark_eV": -1.5}}, "states_at_the_fermi_level_per_eV_per_atom": 0.18, "mean_states_per_eV_per_atom_in_ranges_from_the_fermi_level": {"−1.5 to 0 eV": 0.25, "−0.3 to 0 eV": 0.11, "0 to 0.3 eV": 0.4, "0 to 1.5 eV": 0.53}, "shares_at_the_fermi_level_percent": {"Zr 4d": 54, "Ga 4p": 21, "Rh 4d": 19, "Ga 4s": 3, "the rest": 4}, "states_at_the_fermi_level_per_eV_per_atom_of_its_element": {"Zr 4d": 0.68, "Rh 4d": 0.15, "Ga 4s": 0.008, "Ga 4p": 0.058}}, "structure": {"cell": {"a": 12.806, "b": 7.397, "c": 9.264}, "sites": [["Zr", "8g", 0.1631, 0.1676, 0.25], ["Rh", "4a", 0, 0, 0], ["Rh", "8e", 0.328, 0, 0], ["Ga", "4c", 0, 0.8752, 0.25], ["Ga", "8f", 0, 0.3325, 0.0735], ["Ga", "8g", 0.1079, 0.5573, 0.25], ["Ga", "16h", 0.168, 0.1658, 0.5793]], "relaxed_in": "r²SCAN", "starting_structure": "a guess, made by putting other elements into another crystal's structure, and relaxing or resizing it with learned potentials"}, "ground_state": {"method": "r²SCAN", "program": "our DFT code", "energy_above_hull_meV_per_atom": 0, "magnetic_order": "none"}, "notes_on_the_results": {"notes": ["Within 1.5 eV of the Fermi level the density of states, per eV and atom and averaged over about 0.1 eV, is highest (0.78) at +0.90 eV. Within 1.5 eV of the Fermi level it is lowest (0.094) at −0.30 eV.", "The remaining notes are on the crystal's structure and ground state.", "The ground state's bands, in r²SCAN, touch or overlap only slightly, and that functional can close a real gap."]}, "run_times": {"this_property": ["Our DFT code, r²SCAN single point with density of states (28 atoms, 144 k-points, 700-point k-mesh for the density of states): 3.6 min on 16 vCPUs (Intel Xeon)."]}}